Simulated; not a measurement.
{"material": "P3₁21 GeO₂(10-11) on Fm-3m Li₂Se(110)", "family": "junctions of semiconductors and insulators", "design": {"substrate": "Li2Se", "film": "GeO2 P3_121", "fit": 1}, "method": "One abrupt interface between two stoichiometric slabs in vacuum, at 0 K, with the film strained to the substrate. Indices are on the axes of each space group's standard setting. Each crystal was relaxed beforehand in r²SCAN+rVV10 in VASP. The learned potential PET-MAD ranked its faces and endings, and with D3 chose the arrangement, and but for magnetic metals and some other magnets set the film's thinning and inner displacements and each slab's far face, which DFT holds as they are. r²SCAN+rVV10 in our DFT code (PAW, 480 eV, dipole correction) relaxed up to 6 Å on each side of the interface, and the same atoms of each slab alone, for up to three pairs of endings. The values are those of the pair with the highest work of separation less the cost of its two cuts, which is the potential's less what the bare slabs gain in DFT. That pair's bare film is then compared, by its shape, with a table, made once beforehand, of the substrates that this library's calculations relaxed for the same cut of its face. Here the most like of them lies clearly above the lowest in a cell that tiles this one, of those with no more paired anions. So the film is also started from that lowest slab, strained to fit, and relaxed and run in the same way as the search's. It ends 0.37 J/m² lower, so the work of separation, the film's bare levels and the dipole are that film's. The field that carries the film's band edges to the interface in the joined cell is still fitted with the search's own film. Band edges are those of the unstrained bulk crystals in HSE06, plus any spin–orbit shift, lined up by the atoms' potentials in each slab's middle, and followed to the interface along any field there. The spin–orbit shifts of Li₂Se and GeO₂ are from r²SCAN in VASP. A bare slab's levels follow its field only until a band edge reaches the Fermi level, but the dipole follows it all the way, as the joined cell's levels do.", "check_against_measurements": {"summary": "The valence offsets were compared with published measurements on 103 pairs, whatever face was measured, and the conduction offsets on 40, many of them derived from measured gaps. They were 0.91 and 0.93 eV off (root mean square). Half of the valence offsets were within 0.38 eV, but 19 missed by over 1 eV, and the worst by 3.9 eV. Sorted afterwards, those with a face that is said to be made neutral by a partly filled plane, or with a warning of a field, did no better than predicting no change, and those with a gap of over 6 eV were about 1.2 eV off. The work and the dipole are unchecked. About a fifth of the library was added after this comparison: most of its magnets, ordered alloys and semimetals, every crystal of over 24 atoms, and those with Pr, Nd or a noble gas.", "properties": {"valence offset": {"bar": "missed, with a mean error in a change of 0.92 eV, against a bar of 0.35 and 1.76 for predicting no change", "least_change_taken_as_resolved": "0.95 eV"}, "conduction offset": {"bar": "missed, with a mean error in a change of 0.70 eV, against a bar of 0.35 and 1.42 for predicting no change", "least_change_taken_as_resolved": "0.95 eV"}}}, "known_limit": "Our DFT code often warns that a k-mesh, which is shifted off Γ, lacks the crystal's symmetry. For 107 bulk crystals with that warning, the HSE06 gaps were within 0.1 eV of VASP's. Its effect on the slabs is untested.", "warnings": ["Nothing tests how far the two crystals would react in time, or whether this interface could be grown. Other faces, endings or oxygen contents can give very different values."], "caution": "Some of these results are doubtful; see the notes after them.", "substrate": {"formula": "Li2Se", "space_group": "Fm-3m", "lattice_lengths_A": [5.954, 5.954, 5.954], "face": "(110)", "cells_in_the_ending": 1, "outer_planes_before_relaxing": "Li₂Se, Li₂Se at 2.1 Å", "on_the_relaxed_bare_face": "each element's outermost atom lies at a depth of 0.0 Å for Se and 0.1 Å for Li", "hse06_gap_eV": 3.68, "r2scan_rvv10_gap_without_spin_orbit_coupling_eV": 3.4, "spin_orbit_coupling_included": true, "bare_ionisation_energy_eV": 5.78, "bare_electron_affinity_eV": 2.1}, "film": {"formula": "GeO2", "space_group": "P3_121", "lattice_lengths_A": [4.927, 4.927, 5.651], "face": "(10-11)", "cells_in_the_ending": 1, "outer_planes_before_relaxing": "O, GeO at 0.9 Å, GeO₂ at 1.3 Å, GeO at 1.8 Å", "on_the_relaxed_bare_face": "each element's outermost atom lies at a depth of 0.0 Å for O and 1.1 Å for Ge", "note": "The lattice lengths are the unstrained crystal's, and the bare levels the strained film's.", "hse06_gap_eV": 5.43, "r2scan_rvv10_gap_without_spin_orbit_coupling_eV": 4.14, "spin_orbit_coupling_included": true, "bare_ionisation_energy_eV": null, "bare_electron_affinity_eV": null}, "fit": "3 cells of GeO₂(10-11) on 4 of Li₂Se(110), with [2-1-1-3] along [1-1-2], in 100.3 Å² and 270 atoms; the film is strained by −1.3% and −2.9% in the plane and +1.2% along its normal", "values": {"valence_offset_eV": -3.15, "conduction_offset_eV": -1.39, "work_of_separation_J_per_m2": 0.95, "shortest_distance_across_A": 1.84, "interface_dipole_eV": 0.68, "alignment": "staggered (type II), with the lower conduction edge in GeO₂ and the higher valence edge in Li₂Se"}, "standard_errors": {}, "definitions": {"valence_offset_eV": "The film's valence edge less the substrate's.", "conduction_offset_eV": "The film's conduction edge less the substrate's.", "work_of_separation_J_per_m2": "The energy to part the interface into two relaxed slabs, with the film still strained.", "shortest_distance_across_A": "The shortest distance between an atom of the substrate and one of the film.", "interface_dipole_eV": "How far joining raises the film's levels against the substrate's, from where a common vacuum level puts them."}, "search": ["the learned potential PET-MAD, with D3's dispersion, relaxed 32 placings, and has a work of separation of 1.36 J/m² for this one, against its own bare slabs", "Li₂Se ends, before relaxing and in one cell of its face, in Li₂Se, Li₂Se at 2.1 Å", "GeO₂ ends, before relaxing and in one cell of its face, in O, GeO at 0.9 Å, GeO₂ at 1.3 Å, GeO at 1.8 Å", "GeO₂ is chiral, and the search may have laid it in either hand"], "other_endings": [], "bonding": "shortest distance across 1.84 Å (O–Li, the film's atom first); contacts within 1.17 times their covalent radii and 0.7 Å of both atoms' shortest: O–Li 15.0 per nm² at 1.84–2.24 Å, Ge–Se 2.0 per nm² at 2.30–2.34 Å, Ge–Li 1.0 per nm² at 2.64 Å", "structure": {"cell_A": [[4.21, 5.954, 0.0], [-12.63, 5.954, 0.0], [0.0, 0.0, 51.84]], "symbols": "Li Li Se Li Li Se Li Li Se Li Li Se Li Li Se Li Li Se Li Li Se Li Li Se Li Li Se Li Li Se Li Li Se Li Li Se Li Li Se Li Li Se Li Li Se Li Li Se Li Li Se Li Li Se Li Li Se Li Li Se Li Li Se Li Li Se Li Li Se Li Li Se Li Li Se Li Li Se Li Li Se Li Li Se Li Li Se Li Li Se Li Li Se Li Li Se Li Li Se Li Li Se Li Li Se Li Li Se O O Ge O Ge O Ge O O O O Ge O Ge O Ge O O O O Ge O Ge O Ge O O O O Ge O Ge O Ge O O O O Ge O Ge O Ge O O O O Ge O Ge O Ge O O O O Ge O Ge O Ge O O O O Ge O Ge O Ge O O O O Ge O Ge O Ge O O O O Ge O Ge O Ge O O O O Ge O Ge O Ge O O O O Ge O Ge O Ge O O O O Ge O Ge O Ge O O O O Ge O Ge O Ge O O O O Ge O Ge O Ge O O O O Ge O Ge O Ge O O O O Ge O Ge O Ge O O O O Ge O Ge O Ge O O", "substrate_atoms": 108, "positions_from_the_learned_potential_A": [[-6.31, 7.28, 6.91], [-6.31, 10.58, 6.9], [-8.42, 5.95, 6.81], [-8.42, 10.44, 8.89], [-8.42, 7.42, 8.89], [-6.31, 8.93, 8.85], [-6.31, 7.44, 10.99], [-6.31, 10.42, 10.99], [-8.42, 5.95, 11.0], [-8.42, 10.42, 13.08], [-8.42, 7.44, 13.08], [-6.32, 8.93, 13.08], [-6.32, 7.44, 15.19], [-6.32, 10.42, 15.19], [-8.42, 5.95, 15.19], [-8.42, 10.42, 17.29], [-8.42, 7.44, 17.29], [-6.32, 8.93, 17.29], [-6.33, 7.38, 19.38], [-6.38, 10.38, 19.39], [-8.47, 5.92, 19.29], [-8.39, 10.27, 21.56], [-8.6, 7.4, 21.32], [-6.38, 8.75, 21.44], [-6.84, 7.29, 23.49], [-5.61, 9.28, 24.33], [-8.78, 5.68, 23.25], [-2.1, 7.28, 6.91], [-6.31, 4.63, 6.9], [-4.21, 5.95, 6.81], [-8.42, 4.49, 8.89], [-4.21, 7.42, 8.89], [-6.31, 2.98, 8.85], [-2.1, 7.44, 10.99], [-6.31, 4.47, 10.99], [-4.21, 5.95, 11.0], [-8.42, 4.47, 13.08], [-4.21, 7.44, 13.08], [-2.1, 8.93, 13.08], [-2.1, 7.44, 15.19], [-6.32, 4.47, 15.19], [-4.21, 5.95, 15.19], [-8.42, 4.47, 17.29], [-4.21, 7.44, 17.29], [-2.1, 8.93, 17.29], [-2.07, 7.5, 19.42], [-6.3, 4.51, 19.4], [-4.15, 5.98, 19.42], [-8.52, 4.32, 21.26], [-4.05, 7.61, 21.46], [-6.3, 3.19, 21.52], [-0.79, 8.06, 24.34], [-5.62, 4.74, 24.82], [-4.32, 6.71, 23.8], [-10.52, 7.28, 6.91], [2.11, 4.63, 6.9], [-12.63, 5.95, 6.81], [0.0, 4.49, 8.89], [-0.0, 1.46, 8.89], [-10.52, 8.93, 8.85], [-10.52, 7.44, 10.99], [2.11, 4.47, 10.99], [-12.63, 5.95, 11.0], [-0.0, 4.47, 13.08], [0.0, 1.49, 13.08], [2.1, 2.98, 13.08], [-10.53, 7.44, 15.19], [2.1, 4.47, 15.19], [0.0, 0.0, 15.19], [-0.0, 4.47, 17.29], [0.0, 1.49, 17.29], [2.1, 2.98, 17.29], [-10.54, 7.47, 19.39], [2.1, 4.48, 19.43], [-12.62, 5.96, 19.46], [0.0, 4.44, 21.51], [0.07, 1.68, 21.42], [2.13, 3.02, 21.48], [-8.96, 8.2, 25.02], [1.13, 4.84, 24.84], [-11.13, 5.89, 23.73], [-2.1, 1.32, 6.91], [-2.1, 4.63, 6.9], [0.0, 5.95, 6.81], [-4.21, 4.49, 8.89], [-0.0, 7.42, 8.89], [-2.1, 2.98, 8.85], [-2.1, 1.49, 10.99], [-2.1, 4.47, 10.99], [0.0, 5.95, 11.0], [-4.21, 4.47, 13.08], [-0.0, 7.44, 13.08], [-2.1, 2.98, 13.08], [-2.1, 1.49, 15.19], [-2.1, 4.47, 15.19], [0.0, 5.95, 15.19], [-4.21, 4.47, 17.29], [-0.0, 7.44, 17.29], [-2.1, 2.98, 17.29], [-2.15, 1.47, 19.45], [-2.07, 4.44, 19.45], [-0.02, 5.95, 19.32], [-4.17, 4.38, 21.39], [-0.13, 7.44, 21.46], [-2.15, 2.88, 21.58], [-2.31, 1.12, 23.74], [-2.57, 4.5, 24.01], [-0.43, 5.92, 23.29], [-5.7, 6.6, 45.03], [-2.88, 6.02, 44.36], [-8.56, 7.24, 42.92], [-3.05, 9.14, 43.76], [-4.59, 6.16, 43.91], [-0.74, 7.75, 43.2], [-1.57, 6.2, 43.3], [-7.58, 8.62, 42.86], [-4.45, 7.14, 42.37], [-1.93, 5.96, 41.58], [-6.22, 3.26, 40.98], [-4.76, 6.43, 40.83], [-6.49, 6.2, 40.5], [-3.76, 9.25, 40.34], [-4.03, 5.0, 40.14], [-7.55, 7.42, 39.89], [-4.13, 7.67, 39.75], [-1.06, 6.33, 38.96], [-8.1, 7.29, 38.25], [-5.57, 6.61, 37.46], [-1.33, 5.85, 37.29], [-3.04, 5.59, 36.99], [-7.21, 6.71, 36.88], [-3.36, 8.36, 36.79], [-4.15, 6.83, 36.48], [-0.69, 7.13, 36.3], [-7.44, 7.77, 35.51], [-4.66, 6.75, 34.81], [-2.12, 6.07, 34.01], [-7.72, 7.29, 33.85], [-2.4, 9.02, 33.55], [-3.77, 6.17, 33.43], [-6.93, 5.83, 33.34], [-0.7, 6.29, 33.03], [-7.07, 8.57, 32.85], [-4.0, 7.23, 32.06], [-1.22, 6.21, 31.36], [-8.47, 7.5, 30.54], [-4.23, 6.69, 30.41], [-5.93, 6.46, 30.0], [-7.38, 3.6, 29.97], [-3.44, 5.23, 29.92], [-7.03, 7.73, 29.6], [-3.57, 7.96, 29.42], [-0.63, 6.57, 28.63], [-7.56, 7.68, 27.92], [-4.97, 7.33, 27.01], [-0.83, 6.01, 27.0], [-2.55, 5.92, 26.56], [-6.65, 7.26, 26.5], [-2.83, 8.81, 26.06], [-3.59, 7.18, 25.95], [-6.87, 5.53, 26.07], [-7.08, 8.18, 25.11], [-8.51, 10.57, 45.03], [-5.68, 9.99, 44.36], [1.26, 5.26, 42.92], [-10.06, 7.15, 43.76], [-7.4, 10.13, 43.91], [-7.75, 5.76, 43.2], [-8.58, 4.22, 43.3], [2.24, 6.64, 42.86], [-7.26, 11.11, 42.37], [-4.74, 9.93, 41.58], [-9.03, 7.23, 40.98], [-7.57, 10.4, 40.83], [-9.3, 10.17, 40.5], [-10.78, 7.27, 40.34], [-6.84, 8.97, 40.14], [2.27, 5.44, 39.89], [-11.14, 5.68, 39.75], [-8.07, 4.34, 38.96], [1.72, 5.31, 38.25], [-8.37, 10.58, 37.46], [-4.14, 9.82, 37.29], [-5.84, 9.56, 36.99], [2.62, 4.73, 36.88], [-10.37, 6.37, 36.79], [-6.95, 10.8, 36.48], [-7.7, 5.14, 36.3], [2.39, 5.78, 35.51], [-7.46, 10.72, 34.81], [-4.93, 10.04, 34.01], [2.11, 5.31, 33.85], [-9.42, 7.03, 33.55], [-6.57, 10.14, 33.43], [-9.74, 9.8, 33.34], [-7.72, 4.3, 33.03], [2.76, 6.58, 32.85], [-11.01, 5.24, 32.06], [-8.23, 4.22, 31.36], [1.34, 5.46, 30.53], [-7.03, 10.72, 30.4], [-8.71, 10.43, 30.02], [-10.12, 7.61, 30.02], [-6.22, 9.25, 29.92], [2.77, 5.71, 29.58], [-10.6, 6.04, 29.4], [-7.77, 4.57, 28.54], [2.29, 5.68, 27.89], [-7.8, 10.9, 26.91], [-7.8, 4.25, 26.84], [-5.23, 10.17, 26.15], [3.16, 5.24, 26.45], [-9.78, 6.95, 26.5], [-10.65, 5.51, 25.99], [-10.06, 9.52, 25.99], [2.72, 6.01, 25.0], [-2.9, 2.63, 45.03], [-0.07, 2.05, 44.36], [-5.75, 3.27, 42.92], [-0.24, 5.17, 43.76], [-1.78, 2.2, 43.91], [2.07, 3.78, 43.2], [1.24, 2.23, 43.3], [-4.77, 4.65, 42.86], [-1.64, 3.18, 42.37], [0.88, 1.99, 41.58], [0.79, 5.25, 40.98], [-1.96, 2.46, 40.83], [-3.68, 2.23, 40.5], [-0.95, 5.28, 40.34], [-1.23, 1.04, 40.14], [-4.75, 3.45, 39.89], [-1.32, 3.7, 39.75], [-10.88, 8.31, 38.96], [-5.29, 3.32, 38.25], [-2.76, 2.64, 37.46], [-11.16, 7.84, 37.29], [-0.23, 1.62, 36.99], [-4.4, 2.74, 36.88], [-0.55, 4.39, 36.79], [-1.34, 2.86, 36.48], [2.12, 3.16, 36.3], [-4.63, 3.8, 35.51], [-1.85, 2.78, 34.81], [0.68, 2.1, 34.01], [-4.91, 3.33, 33.85], [0.41, 5.05, 33.55], [-0.96, 2.2, 33.43], [0.09, 7.81, 33.34], [-10.53, 8.27, 33.03], [-4.26, 4.6, 32.85], [-1.19, 3.26, 32.06], [-11.04, 8.19, 31.36], [-5.72, 3.58, 30.49], [-1.47, 2.73, 30.42], [-3.17, 2.47, 30.05], [-0.32, 5.56, 30.02], [-0.66, 1.26, 29.96], [-4.27, 3.73, 29.55], [-0.8, 3.99, 29.43], [-10.43, 8.74, 28.72], [-4.78, 3.71, 27.87], [-2.19, 2.92, 27.11], [-10.78, 8.33, 27.08], [0.27, 1.87, 26.64], [-3.82, 3.03, 26.56], [-0.03, 4.57, 26.45], [-0.94, 3.0, 25.79], [-0.24, 7.39, 26.09], [-4.09, 3.73, 24.99]], "relaxed_positions_A": [[-6.31, 7.28, 6.91], [-6.31, 10.58, 6.9], [-8.42, 5.95, 6.81], [-8.42, 10.44, 8.89], [-8.42, 7.42, 8.89], [-6.31, 8.93, 8.85], [-6.31, 7.44, 10.99], [-6.31, 10.42, 10.99], [-8.42, 5.95, 11.0], [-8.42, 10.42, 13.08], [-8.42, 7.44, 13.08], [-6.32, 8.93, 13.08], [-6.32, 7.44, 15.19], [-6.32, 10.42, 15.19], [-8.42, 5.95, 15.19], [-8.42, 10.42, 17.29], [-8.42, 7.44, 17.29], [-6.32, 8.93, 17.29], [-6.33, 7.39, 19.39], [-6.38, 10.38, 19.38], [-8.47, 5.92, 19.32], [-8.42, 10.27, 21.49], [-8.6, 7.41, 21.33], [-6.39, 8.77, 21.49], [-6.82, 7.3, 23.51], [-5.62, 9.29, 24.31], [-8.81, 5.69, 23.29], [-2.1, 7.28, 6.91], [-6.31, 4.63, 6.9], [-4.21, 5.95, 6.81], [-8.42, 4.49, 8.89], [-4.21, 7.42, 8.89], [-6.31, 2.98, 8.85], [-2.1, 7.44, 10.99], [-6.31, 4.47, 10.99], [-4.21, 5.95, 11.0], [-8.42, 4.47, 13.08], [-4.21, 7.44, 13.08], [-2.1, 8.93, 13.08], [-2.1, 7.44, 15.19], [-6.32, 4.47, 15.19], [-4.21, 5.95, 15.19], [-8.42, 4.47, 17.29], [-4.21, 7.44, 17.29], [-2.1, 8.93, 17.29], [-2.06, 7.5, 19.41], [-6.31, 4.5, 19.41], [-4.16, 5.98, 19.44], [-8.52, 4.33, 21.27], [-4.06, 7.59, 21.46], [-6.31, 3.19, 21.59], [-0.81, 8.1, 24.31], [-5.62, 4.76, 24.78], [-4.31, 6.78, 23.87], [-10.52, 7.28, 6.91], [2.11, 4.63, 6.9], [-12.63, 5.95, 6.81], [0.0, 4.49, 8.89], [-0.0, 1.46, 8.89], [-10.52, 8.93, 8.85], [-10.52, 7.44, 10.99], [2.11, 4.47, 10.99], [-12.63, 5.95, 11.0], [0.0, 4.47, 13.08], [0.0, 1.49, 13.08], [2.1, 2.98, 13.08], [-10.53, 7.44, 15.19], [2.1, 4.47, 15.19], [0.0, 0.0, 15.19], [0.0, 4.47, 17.29], [0.0, 1.49, 17.29], [2.1, 2.98, 17.29], [-10.54, 7.47, 19.38], [2.08, 4.46, 19.44], [-12.64, 5.95, 19.48], [-0.01, 4.45, 21.53], [0.03, 1.69, 21.38], [2.11, 3.0, 21.53], [-8.98, 8.2, 24.98], [1.15, 4.8, 24.82], [-11.14, 5.92, 23.79], [-2.1, 1.32, 6.91], [-2.1, 4.63, 6.9], [0.0, 5.95, 6.81], [-4.21, 4.49, 8.89], [-0.0, 7.42, 8.89], [-2.1, 2.98, 8.85], [-2.1, 1.49, 10.99], [-2.1, 4.47, 10.99], [0.0, 5.95, 11.0], [-4.21, 4.47, 13.08], [0.0, 7.44, 13.08], [-2.1, 2.98, 13.08], [-2.1, 1.49, 15.19], [-2.1, 4.47, 15.19], [0.0, 5.95, 15.19], [-4.21, 4.47, 17.29], [0.0, 7.44, 17.29], [-2.1, 2.98, 17.29], [-2.17, 1.47, 19.44], [-2.06, 4.44, 19.42], [-0.02, 5.94, 19.35], [-4.18, 4.34, 21.32], [-0.14, 7.4, 21.47], [-2.17, 2.87, 21.61], [-2.3, 1.13, 23.76], [-2.52, 4.44, 23.93], [-0.42, 5.92, 23.35], [-5.67, 6.61, 45.04], [-2.85, 6.02, 44.36], [-8.53, 7.25, 42.93], [-3.02, 9.14, 43.76], [-4.56, 6.17, 43.91], [-0.71, 7.76, 43.2], [-1.54, 6.21, 43.3], [-7.55, 8.63, 42.87], [-4.42, 7.15, 42.38], [-1.9, 5.97, 41.58], [-6.19, 3.27, 40.99], [-4.73, 6.44, 40.84], [-6.46, 6.21, 40.5], [-3.73, 9.26, 40.34], [-4.01, 5.01, 40.14], [-7.53, 7.43, 39.89], [-4.1, 7.68, 39.75], [-1.03, 6.33, 38.96], [-8.07, 7.3, 38.26], [-5.54, 6.62, 37.46], [-1.31, 5.86, 37.3], [-3.01, 5.6, 37.0], [-7.18, 6.72, 36.88], [-3.33, 8.36, 36.8], [-4.12, 6.84, 36.48], [-0.66, 7.13, 36.31], [-7.41, 7.78, 35.52], [-4.63, 6.76, 34.81], [-2.1, 6.07, 34.01], [-7.69, 7.3, 33.85], [-2.37, 9.02, 33.55], [-3.74, 6.18, 33.44], [-6.9, 5.84, 33.35], [-0.68, 6.29, 33.04], [-7.04, 8.57, 32.86], [-3.97, 7.23, 32.07], [-1.19, 6.21, 31.36], [-8.44, 7.5, 30.57], [-4.2, 6.7, 30.41], [-5.9, 6.47, 30.05], [-7.34, 3.62, 29.97], [-3.42, 5.23, 29.94], [-7.01, 7.73, 29.6], [-3.53, 7.97, 29.43], [-0.59, 6.59, 28.64], [-7.56, 7.68, 27.95], [-4.98, 7.33, 27.07], [-0.81, 6.03, 27.0], [-2.55, 5.94, 26.66], [-6.64, 7.27, 26.52], [-2.81, 8.8, 26.15], [-3.59, 7.19, 26.01], [-6.86, 5.54, 26.08], [-7.09, 8.2, 25.14], [-8.48, 10.58, 45.04], [-5.66, 9.99, 44.36], [1.29, 5.26, 42.93], [-10.04, 7.16, 43.76], [-7.37, 10.14, 43.91], [-7.72, 5.77, 43.2], [-8.56, 4.22, 43.3], [2.27, 6.64, 42.87], [-7.23, 11.12, 42.38], [-4.71, 9.94, 41.58], [-9.0, 7.24, 40.99], [-7.54, 10.41, 40.84], [-9.27, 10.18, 40.5], [-10.75, 7.27, 40.34], [-6.81, 8.98, 40.14], [2.3, 5.45, 39.89], [-11.12, 5.69, 39.75], [-8.05, 4.35, 38.96], [1.75, 5.32, 38.26], [-8.35, 10.59, 37.46], [-4.11, 9.83, 37.3], [-5.82, 9.57, 37.0], [2.64, 4.73, 36.88], [-10.35, 6.38, 36.8], [-6.93, 10.81, 36.48], [-7.67, 5.15, 36.31], [2.41, 5.79, 35.52], [-7.44, 10.73, 34.81], [-4.9, 10.04, 34.01], [2.14, 5.32, 33.85], [-9.39, 7.04, 33.55], [-6.54, 10.15, 33.44], [-9.71, 9.81, 33.35], [-7.69, 4.31, 33.04], [2.78, 6.59, 32.86], [-10.98, 5.25, 32.07], [-8.2, 4.23, 31.36], [1.37, 5.47, 30.56], [-7.01, 10.72, 30.4], [-8.69, 10.43, 30.06], [-10.09, 7.62, 30.02], [-6.2, 9.25, 29.93], [2.79, 5.7, 29.59], [-10.57, 6.05, 29.41], [-7.75, 4.6, 28.57], [2.29, 5.67, 27.92], [-7.8, 10.9, 26.97], [-7.78, 4.26, 26.87], [-5.22, 10.16, 26.2], [3.16, 5.24, 26.47], [-9.78, 6.93, 26.57], [-10.65, 5.49, 26.04], [-10.05, 9.51, 26.01], [2.73, 6.01, 25.03], [-2.87, 2.64, 45.04], [-0.04, 2.05, 44.36], [-5.73, 3.28, 42.93], [-0.21, 5.17, 43.76], [-1.75, 2.2, 43.91], [2.1, 3.79, 43.2], [1.27, 2.24, 43.3], [-4.74, 4.66, 42.87], [-1.62, 3.18, 42.38], [0.9, 2.0, 41.58], [0.82, 5.25, 40.99], [-1.93, 2.47, 40.84], [-3.66, 2.24, 40.5], [-0.93, 5.29, 40.34], [-1.2, 1.04, 40.14], [-4.72, 3.46, 39.89], [-1.29, 3.71, 39.75], [-10.85, 8.32, 38.96], [-5.26, 3.33, 38.26], [-2.73, 2.65, 37.46], [-11.13, 7.84, 37.3], [-0.2, 1.63, 37.0], [-4.37, 2.75, 36.88], [-0.52, 4.39, 36.8], [-1.31, 2.87, 36.48], [2.15, 3.16, 36.31], [-4.6, 3.81, 35.52], [-1.82, 2.79, 34.81], [0.71, 2.11, 34.01], [-4.88, 3.33, 33.85], [0.43, 5.06, 33.55], [-0.93, 2.21, 33.44], [0.11, 7.82, 33.35], [-10.5, 8.28, 33.04], [-4.23, 4.6, 32.86], [-1.16, 3.26, 32.07], [-11.01, 8.2, 31.36], [-5.69, 3.59, 30.52], [-1.45, 2.74, 30.41], [-3.15, 2.48, 30.1], [-0.29, 5.57, 30.02], [-0.63, 1.26, 29.98], [-4.25, 3.73, 29.56], [-0.76, 4.0, 29.45], [-10.41, 8.76, 28.74], [-4.79, 3.71, 27.9], [-2.21, 2.95, 27.17], [-10.78, 8.33, 27.1], [0.25, 1.89, 26.71], [-3.83, 3.05, 26.57], [-0.02, 4.58, 26.49], [-0.95, 3.01, 25.84], [-0.23, 7.41, 26.1], [-4.09, 3.76, 25.0]], "largest_force_eV_per_A": 0.055}, "notes_on_the_results": {"warnings": ["The slab of GeO₂ carries a field, by which its levels are put 0.12 eV lower at the interface than in its middle. The values are less sure for that.", "Alone, the slab of GeO₂ has states deep in its gap, as a face that isn't fully reconstructed does. Its bare levels, the dipole and the work may therefore be far from a real surface's, and so may the line-up where the crystals hardly bond.", "The joined cell has rearranged, moving an atom of Li in Li₂Se by 2.2 Å, and another search could end elsewhere.", "The crystals have begun to react or mix, and the values include that. These atoms have lost at least half of their shortest bonds to their own crystal, and are bonded to the other: 3 Li of Li₂Se (from Se to O) and 1 Se of Li₂Se (from Li to Ge).", "Alone, the slab of GeO₂ has rearranged, moving an atom of O by 2.0 Å. Its bare levels are that slab's, and the work is measured against it.", "The joined cell is the search's own, and wasn't started again from the lower bare film, so it may not be the lowest. A lower one would have a higher work, and could have another line-up and dipole.", "The comparison with measurements had each search's own bare slabs and joined cell, so it doesn't test a work that is found this way."], "why_null": "Values of bare_ionisation_energy_eV and bare_electron_affinity_eV that aren't known to be sound are left out."}, "run_times": ["structure search with the learned potential PET-MAD and D3 (270 atoms): 1,027 s on 16 vCPUs (AMD EPYC).", "r²SCAN+rVV10 potentials and edges of a bulk crystal in our DFT code, 2 runs (3 to 9 atoms): 4 to 9 s each on 16 vCPUs (AMD EPYC).", "HSE06 band edges of a bulk crystal in our DFT code, 2 runs (3 to 9 atoms): 5 to 9 s each on 16 vCPUs (AMD EPYC).", "r²SCAN+rVV10 relaxation of a slab in our DFT code, 3 runs (108 to 270 atoms): 68 to 928 s each on 16 vCPUs (AMD EPYC, Intel Xeon).", "r²SCAN+rVV10 single point of a slab in our DFT code, 3 runs (108 to 270 atoms): 58 to 541 s each on 16 vCPUs (AMD EPYC, Intel Xeon).", "r²SCAN+rVV10 relaxation of the film that starts from the table's slab in our DFT code (162 atoms): 203 s on 16 vCPUs (Intel Xeon).", "r²SCAN+rVV10 single point of the film that starts from the table's slab in our DFT code (162 atoms): 254 s on 16 vCPUs (Intel Xeon).", "HSE06 band edges of Li₂Se, at listed points and over the zone, in our DFT code (3 atoms): 9 s on 16 vCPUs (AMD EPYC).", "HSE06 band edges of GeO₂, at listed points and over the zone, in our DFT code (9 atoms): 12 s on 16 vCPUs (Intel Xeon)."]}